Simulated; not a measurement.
{"title": "Cl dissolved in CoSi, between its sites and at its vacancies", "series": ["Cl in silicides, at vacancies", "Cl in silicides, between the sites", "Light impurities in CoSi, at Co vacancies", "Light impurities in CoSi, at Si vacancies", "Light impurities in CoSi, between the sites"], "method": "Plane-wave PAW DFT in VASP 6.6.1, in a neutral periodic cell of the ideal crystal, of fixed size, with no spin–orbit coupling. The supercells have no spin, though PBEsol tested the guest's main structures for a moment. The learned potentials PET-OMat-S 1.0 and PET-MAD-S 1.6 proposed structures and shaped the optimiser's steps, and give none of the values. r²SCAN relaxed them with quicker settings: a coarse 2×2×2 k-mesh, a smearing of 0.2 eV, a cutoff of 400 eV, and softer PAW datasets, some with fewer semicore shells. Those also gave the guest's force constants, by central differences with the host held still. Its final energies are single points at 500 eV, with the recommended or harder datasets, on a 5×5×5 mesh in the coarse mesh's density (Harris's energy), extrapolated from a smearing of 0.1 eV to none. For those each structure was given any symmetry that it had within 0.1 Å, and stretched to those datasets' lattice, which was relaxed at 800 eV. r²SCAN+rVV10, PBEsol and RPBE gave single points at those structures on the coarse mesh, stretched to each one's own lattice (for r²SCAN+rVV10 only to first order, by the pressure), and take r²SCAN's correction for the mesh and its force constants. Each relaxed its own gases and elements.", "search": "Each potential relaxed the guest from starts all over the crystal and within 2.8 Å of each vacancy, and shook the lowest forms. Forms with a neighbour of another element in the vacancy, and the guest at that neighbour's site, were also sought. r²SCAN screened the unlike low ones by single points, and relaxed the likeliest. A lower form can be missed, and the guest meets no other defect or guest. Twenty random cases were searched again, harder and from another seed but with the same potentials. They gave no lower interstitial, and one trap that was 0.04 eV lower. ", "definitions": "A solution energy is that of putting one guest atom in the crystal, in the lowest form found, and is positive where that costs energy. It's static unless it has the zero-point energies, of the guest and the gas alone. At a vacancy the guest may take the empty site or lie beside it, and the removed atom joins its own pure element (hexagonal close-packed Co; diamond-cubic Si), so those energies are lower in a crystal that is poor in that element, and the sites are not for one equilibrium. A binding energy is that gained when an interstitial guest meets a vacancy that is already there. A solubility is the guests per host atom in equilibrium with 1 bar of each named gas, for an ideal gas and guests that don't meet. Above about −2 it only says how far the guest's activity must fall for the solution to be dilute, and any compound that the guest forms with the host would cap it. Values at a temperature count the guest's own harmonic vibrations and its equivalent places, but not the host's vibrations, expansion, melting or changes of phase, which can be worth a decade or two. A relaxation volume is the defect's swelling of the crystal at a fixed shape: the rise in the cell's pressure times its volume, over the bulk modulus for an even scaling of the perfect crystal. A free crystal's can differ much where the crystal is anisotropic or its atoms shift under pressure, and a small one even in sign. The strain energy is roughly what the even swelling would release, and hasn't been taken off.", "known_errors": "We found no sound measurement for this sort of guest and host, so these values are unchecked. In tests, a still finer mesh moved solution and binding energies by up to 0.07 eV (6%) in eight cases, harder datasets at 600 eV by up to 0.04 eV (1%) in six, and a self-consistent density moved five solution energies by up to 0.03 eV (1%). Seventeen metals' vacancies were within 3% of a second program's. The fine mesh's own correction can be 0.6 eV (20 to 60%), so the other methods, which borrow it, aren't wholly independent. The cell's size wasn't tested. Relaxation volumes come from the coarse mesh, and were up to 12% off for five interstitials, and probably about 20% for copper's vacancy, though one doubtful test gave 50%.", "doubts": ["Some of these results are doubtful; see the notes after them."], "host": {"name": "CoSi", "structure": "FeSi type", "space_group": "P2_13 (198)", "r²SCAN lattice constants, Å": [4.384, 4.384, 4.384], "r²SCAN bulk modulus, under a uniform stretch with no relaxation, GPa": 252, "supercell": "128 sites, about 12 Å or more from their images", "formation energy, eV per atom": {"r²SCAN": -0.51, "r²SCAN+rVV10": -0.53, "PBEsol": -0.74, "RPBE": -0.56}, "r²SCAN mean Bader charges, e": {"Co": -0.54, "Si": 0.54}}, "forms": {"as an interstitial": {"solution energy, eV": {"from Cl₂ gas": {"static": {"r²SCAN": 8.89, "r²SCAN+rVV10": 8.79, "PBEsol": 8.24, "RPBE": 8.4}, "with zero-point energies": {"r²SCAN": 8.95, "r²SCAN+rVV10": 8.85, "PBEsol": 8.3, "RPBE": 8.46}}, "from HCl, leaving H₂": {"static": {"r²SCAN": 9.86, "r²SCAN+rVV10": 9.76, "PBEsol": 9.17, "RPBE": 9.31}, "with zero-point energies": {"r²SCAN": 9.89, "r²SCAN+rVV10": 9.79, "PBEsol": 9.2, "RPBE": 9.34}}}, "agreement": "r²SCAN, r²SCAN+rVV10, PBEsol and RPBE put the static solution energy from Cl₂ gas from 8.24 to 8.89 eV, a spread of 7% of r²SCAN's value.", "log₁₀ of the solubility in this form": {"under Cl₂": {"100 °C": {"r²SCAN": -125.6, "r²SCAN+rVV10": -124.3, "PBEsol": -116.8, "RPBE": -119.1}, "400 °C": {"r²SCAN": -71.9, "r²SCAN+rVV10": -71.1, "PBEsol": -67.0, "RPBE": -68.2}, "800 °C": {"r²SCAN": -46.9, "r²SCAN+rVV10": -46.4, "PBEsol": -43.8, "RPBE": -44.6}}, "under HCl and H₂": {"100 °C": {"r²SCAN": -138.9, "r²SCAN+rVV10": -137.5, "PBEsol": -129.6, "RPBE": -131.5}, "400 °C": {"r²SCAN": -79.4, "r²SCAN+rVV10": -78.6, "PBEsol": -74.3, "RPBE": -75.3}, "800 °C": {"r²SCAN": -51.8, "r²SCAN+rVV10": -51.3, "PBEsol": -48.5, "RPBE": -49.2}}}, "r²SCAN's lowest form": {"form": "The guest lies 1.3 Å from the nearest site, which is one of Si. Site with no atom of its own within 0.7 Å: Si (1.3 Å from the guest). An atom of Si (2.1 Å from the guest) lies off the sites, or shares one.", "guest's nearest atoms' distances, Å": {"Co": [1.95, 1.98], "Si": [2.06, 2.08]}, "guest's Bader charge, e": -1.05, "guest's Bader volume, Å³": 12.9, "quanta of the guest's vibrations, meV": [44, 53, 61], "relaxation volume, Å³": 24.3, "strain energy of the fixed cell, eV": 0.34, "atoms around the guest (x y z from it, Å)": "Co 1.73 -0.90 0.07; Co -0.93 0.27 1.72; Si -1.39 -0.79 -1.30; Si 0.47 2.03 -0.01; Co -1.80 1.69 -0.91; Si 1.44 0.19 2.26; Si 1.42 0.23 -2.29; Si 0.59 -2.86 -0.04; Si -1.68 -1.97 1.45; Co 0.52 -1.95 -2.20; Co 0.53 -1.93 2.28; Co -3.04 -0.61 0.12; Co 2.67 1.56 -0.87; Co -0.79 0.28 -3.13; Si -1.68 2.44 1.40; Co 0.52 2.43 2.22; Co 0.52 2.51 -2.18; Co -1.68 -2.87 -0.84"}}, "at the Co vacancy": {"lone vacancy's formation energy, eV": {"r²SCAN": 1.25, "r²SCAN+rVV10": 1.32, "PBEsol": 1.63, "RPBE": 1.38}, "solution energy, with the making of the vacancy, eV": {"from Cl₂ gas": {"static": {"r²SCAN": 6.49, "r²SCAN+rVV10": 6.35, "PBEsol": 6.08, "RPBE": 6.31}, "with zero-point energies": {"r²SCAN": 6.52, "r²SCAN+rVV10": 6.38, "PBEsol": 6.11, "RPBE": 6.34}}, "from HCl, leaving H₂": {"static": {"r²SCAN": 7.47, "r²SCAN+rVV10": 7.32, "PBEsol": 7.02, "RPBE": 7.22}, "with zero-point energies": {"r²SCAN": 7.47, "r²SCAN+rVV10": 7.32, "PBEsol": 7.02, "RPBE": 7.22}}}, "binding energy, eV": {"static": {"r²SCAN": 3.65, "r²SCAN+rVV10": 3.76, "PBEsol": 3.78, "RPBE": 3.46}, "with zero-point energies": {"r²SCAN": 3.68, "r²SCAN+rVV10": 3.79, "PBEsol": 3.81, "RPBE": 3.49}}, "agreement": "r²SCAN, r²SCAN+rVV10, PBEsol and RPBE put the static binding energy from 3.46 to 3.78 eV, a spread of 9% of r²SCAN's value.", "log₁₀ of the vacancies per host atom that would trap half of the guests": {"100 °C": {"r²SCAN": -50.4, "r²SCAN+rVV10": -51.8, "PBEsol": -52.1, "RPBE": -47.8}, "400 °C": {"r²SCAN": -28.3, "r²SCAN+rVV10": -29.1, "PBEsol": -29.3, "RPBE": -26.9}, "800 °C": {"r²SCAN": -18.1, "r²SCAN+rVV10": -18.6, "PBEsol": -18.7, "RPBE": -17.2}}, "in r²SCAN": {"form": "The guest lies 0.72 Å from the nearest site, which is one of Co. Site with no atom of its own within 0.7 Å: Co (0.7 Å from the guest).", "guest's nearest atoms' distances, Å": {"Si": [2.15, 2.29, 2.52, 2.54, 2.57], "Co": [2.17, 2.66]}, "guest's Bader charge, e": -0.98, "guest's Bader volume, Å³": 14.2, "quanta of the guest's vibrations, meV": [25, 31, 40], "relaxation volume, Å³": 11.5, "strain energy of the fixed cell, eV": 0.08, "atoms around the guest (x y z from it, Å)": "Si -1.88 0.23 1.01; Co -1.47 -0.68 -1.44; Si -0.28 -2.28 -0.05; Si -0.14 2.52 -0.07; Si 0.67 -0.73 2.34; Si 0.69 -0.60 -2.40; Co -0.21 1.53 2.16; Co -0.23 1.55 -2.33; Si 1.96 1.54 -1.40; Co 1.97 -1.99 0.85; Si 2.83 0.21 0.73; Si -2.39 1.57 -1.45; Co 2.82 -0.66 -1.38; Co 1.95 2.42 0.80; Co -2.45 -1.99 0.80; Co -1.54 -0.68 3.04; Co -2.39 2.43 0.80"}}, "at the Si vacancy": {"lone vacancy's formation energy, eV": {"r²SCAN+rVV10": 2.9, "PBEsol": 3.14, "RPBE": 2.51}, "solution energy, with the making of the vacancy, eV": {"from Cl₂ gas": {"static": {"r²SCAN": 4.73, "r²SCAN+rVV10": 4.61, "PBEsol": 4.34, "RPBE": 4.63}, "with zero-point energies": {"r²SCAN": 4.77, "r²SCAN+rVV10": 4.64, "PBEsol": 4.37, "RPBE": 4.66}}, "from HCl, leaving H₂": {"static": {"r²SCAN": 5.71, "r²SCAN+rVV10": 5.58, "PBEsol": 5.28, "RPBE": 5.54}, "with zero-point energies": {"r²SCAN": 5.71, "r²SCAN+rVV10": 5.58, "PBEsol": 5.28, "RPBE": 5.54}}}, "binding energy, eV": {"static": {"r²SCAN": 6.9, "r²SCAN+rVV10": 7.07, "PBEsol": 7.04, "RPBE": 6.28}, "with zero-point energies": {"r²SCAN": 6.93, "r²SCAN+rVV10": 7.1, "PBEsol": 7.07, "RPBE": 6.31}}, "log₁₀ of the vacancies per host atom that would trap half of the guests": {"100 °C": {"r²SCAN": -93.7, "r²SCAN+rVV10": -96.1, "PBEsol": -95.6, "RPBE": -85.4}, "400 °C": {"r²SCAN": -52.1, "r²SCAN+rVV10": -53.4, "PBEsol": -53.2, "RPBE": -47.5}, "800 °C": {"r²SCAN": -32.9, "r²SCAN+rVV10": -33.7, "PBEsol": -33.5, "RPBE": -30.0}}, "in r²SCAN": {"form": "The guest is on a site of Si, 0.28 Å from its centre.", "guest's nearest atoms' distances, Å": {"Co": [2.16, 2.16, 2.16, 2.56, 2.56, 2.56, 2.68], "Si": [2.73, 2.73, 2.73]}, "guest's Bader charge, e": -0.53, "guest's Bader volume, Å³": 12.8, "quanta of the guest's vibrations, meV": [30, 30, 36], "relaxation volume, Å³": 6.6, "strain energy of the fixed cell, eV": 0.03, "atoms around the guest (x y z from it, Å)": "Co 0.74 -2.02 -0.19; Co -0.19 -0.74 2.02; Co 2.02 0.19 0.74; Co -2.45 0.20 0.71; Co 0.71 2.45 -0.20; Co -0.20 -0.71 -2.45; Co -1.54 1.54 -1.54; Si 0.70 1.59 2.10; Si -1.59 -2.10 0.70; Si 2.10 -0.70 -1.59; Si -1.55 2.37 0.64; Si -2.37 -0.64 -1.55; Si 0.64 1.55 -2.37"}}}, "notes_on_the_results": {"doubts": ["The fixed cell holds 0.34 eV of strain with the lowest interstitial, and in a larger one its energy would probably be lower by half of that or more."]}, "run_times": ["a perfect crystal, relaxed in r²SCAN in VASP, 4 runs (2 to 8 atoms): 74 to 259 s each on 32 vCPUs (AMD EPYC, Intel Xeon).", "a perfect crystal, relaxed in PBEsol in VASP, 3 runs (2 to 8 atoms): 35 to 140 s each on 32 vCPUs (AMD EPYC, Intel Xeon).", "a perfect crystal, relaxed in RPBE in VASP, 3 runs (2 to 8 atoms): 33 to 172 s each on 32 vCPUs (AMD EPYC, Intel Xeon).", "a perfect crystal, relaxed in r²SCAN+rVV10 in VASP, 3 runs (2 to 8 atoms): 77 to 322 s each on 32 vCPUs (AMD EPYC, Intel Xeon).", "a reference gas, relaxed in r²SCAN in VASP, with its vibrations, 3 runs (2 atoms): 197 to 272 s each on 16 vCPUs (AMD EPYC).", "a reference gas, relaxed in PBEsol in VASP, with its vibrations, 3 runs (2 atoms): 118 to 195 s each on 16 vCPUs (AMD EPYC).", "a reference gas, relaxed in RPBE in VASP, with its vibrations, 3 runs (2 atoms): 90 to 118 s each on 16 vCPUs (AMD EPYC).", "a reference gas, relaxed in r²SCAN+rVV10 in VASP, with its vibrations, 3 runs (2 atoms): 550 to 918 s each on 16 vCPUs (AMD EPYC).", "single points in r²SCAN and r²SCAN+rVV10 in VASP, with Bader charges by critic2, and r²SCAN's levels on the fine mesh, 11 runs (127 to 129 atoms): 2,757 to 8,770 s each on 32 vCPUs (AMD EPYC, Intel Xeon).", "a PBEsol single point in VASP, on the coarse mesh, 11 runs (127 to 129 atoms): 660 to 1,452 s each on 16 vCPUs (AMD EPYC, Intel Xeon).", "a RPBE single point in VASP, on the coarse mesh, 11 runs (127 to 129 atoms): 884 to 1,448 s each on 16 vCPUs (AMD EPYC, Intel Xeon).", "a search for forms and paths with the learned potential PET-OMat-S 1.0, which only proposes structures (129 atoms): 2,607 s on 8 vCPUs (Intel Xeon).", "a search for forms and paths with the learned potential PET-MAD-S 1.6, which only proposes structures (129 atoms): 1,841 s on 8 vCPUs (Intel Xeon).", "the choice of the next runs, with any further paths from the learned potential PET-OMat-S 1.0, 31 runs: 1 to 604 s each on 4 vCPUs (AMD EPYC, Intel Xeon).", "a r²SCAN single point in VASP, to screen a proposed structure, 96 runs (127 to 129 atoms): 543 to 3,230 s each on 16 vCPUs (AMD EPYC, Intel Xeon).", "a r²SCAN relaxation in VASP, with the guest's force constants, 7 runs (128 to 129 atoms): 1,906 to 5,095 s each on 32 vCPUs (AMD EPYC, Intel Xeon).", "a r²SCAN search for a saddle in VASP, with the guest's force constants and a descent to its ends, 17 runs (129 atoms): 954 to 16,635 s each on 32 vCPUs (AMD EPYC, Intel Xeon).", "a r²SCAN search for a saddle in VASP, from an elastic band, with the guest's force constants and a descent to its ends, 4 runs (129 atoms): 10,209 to 25,522 s each on 32 vCPUs (AMD EPYC, Intel Xeon).", "PBEsol single points in VASP, with and without spin, 4 runs (128 to 129 atoms): 1,813 to 2,378 s each on 16 vCPUs (AMD EPYC, Intel Xeon).", "a search for single sites' forms with the learned potential PET-MAD-S 1.6, which only proposes structures, 2 runs (127 atoms): 418 to 723 s each on 4 vCPUs (AMD EPYC).", "a search for single sites' forms with the learned potential PET-OMat-S 1.0, which only proposes structures, 2 runs (127 atoms): 180 to 318 s each on 4 vCPUs (AMD EPYC).", "a r²SCAN relaxation in VASP, 2 runs (127 atoms): 1,200 to 1,360 s each on 32 vCPUs (AMD EPYC).", "a search for the guest's forms at a vacancy with the learned potential PET-OMat-S 1.0, which only proposes structures, 4 runs (128 atoms): 158 to 311 s each on 8 vCPUs (AMD EPYC).", "a search for the guest's forms at a vacancy with the learned potential PET-MAD-S 1.6, which only proposes structures, 2 runs (128 atoms): 279 to 291 s each on 8 vCPUs (AMD EPYC, Intel Xeon)."]}